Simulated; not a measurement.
{"property": "migration barrier, by several methods", "host": "TiO2", "host_structure": "anatase", "defect": "vacancy of Ti", "charge": -4, "unpaired_electrons": 0, "definition": "One hop of an atom of Ti into the fully charged vacancy, over the shortest distance between two sites of that element (in r²SCAN's perfect crystal, 3.05 Å), counted from the lower of its two ends. It had one elastic band, and no other path or form was sought, so it needn't be the barrier to long-range diffusion. That charge needn't be the stable one. This hop runs at 38° to the c axis, which lies along z.", "in_every_method": "The structures are r²SCAN's, in fixed supercells on the host's r²SCAN lattice, and the other methods' values are at those. A method shares the doubts of those that it builds on. There is no zero-point, thermal or spin–orbit term, and the two functionals have no added dispersion term. The supercells have no spin polarisation. A charged cell has a uniform background, and no correction, which would nearly cancel in a barrier.", "check_against_measurements": "The measured barriers were in cubic halides, LiH, MgO and SrTiO₃, and all but one were under 1 eV, so they say little of other oxides, nitrides or higher charges, whose errors may be several times as large.", "methods": [{"method": "r²SCAN", "program": "dft", "how": "Plane-wave PAW DFT at 520 eV, in 216 sites. The structures were relaxed with one mean-value k-point, and the value is from single points with 2×2×2 k-points.", "known_error": "It missed 18 measured barriers of vacancies in simple salts and oxides by 0.10 eV on average (at worst 0.34 too low).", "barrier_eV": 1.89, "energies_of_the_band's_images_as_relaxed_eV": [0.0, 0.86, 1.54, 1.29, 1.89, 0.69, 0.0]}, {"method": "HSE06", "program": "dft", "how": "r²SCAN's value, plus the change from r²SCAN to HSE06 in self-consistent single points, in 96 sites at 520 eV with 2×2×2 k-points.", "known_error": "It missed 18 measured barriers of vacancies in simple salts and oxides by 0.12 eV on average (at worst 0.38 too low).", "barrier_eV": 2.0}, {"method": "RPA+ on r²SCAN's orbitals", "program": "dft", "how": "r²SCAN's value, plus the change from r²SCAN to exact exchange with random-phase correlation and a local short-range correction, evaluated once on r²SCAN's orbitals. That is for the whole cell of 96 sites at 500 eV, without the cores' correlation, at the one k-point (½, ½, 0).", "known_error": "It missed 18 measured barriers of vacancies in simple salts and oxides by 0.09 eV on average (at worst 0.33 too low). Another k-point moved its change by up to 0.24 eV in a test with a small gap, and by 0.03 or less in four others.", "barrier_eV": 1.83, "each_run_with_its_scf": ["26.7 minutes on 32 vCPUs, with 23 GiB", "23.4 minutes on 32 vCPUs, with 23 GiB"]}, {"method": "RPA+ on HSE06's orbitals", "program": "dft", "how": "HSE06's value, plus the change from HSE06 to exact exchange with random-phase correlation and a local short-range correction, evaluated once on HSE06's orbitals. That is for the whole cell of 96 sites at 500 eV, without the cores' correlation, at the one k-point (½, ½, 0).", "known_error": "It missed 18 measured barriers of vacancies in simple salts and oxides by 0.09 eV on average (at worst 0.34 too low). Other k-points moved its change by up to 0.05 eV in five hops in Si and Ge.", "barrier_eV": 1.92, "each_run_with_its_scf": ["30.4 minutes on 32 vCPUs, with 32 GiB", "35.3 minutes on 32 vCPUs, with 32 GiB"]}, {"method": "CCSD(T) embedded in RPA+", "program": "dft", "how": "The value in RPA+ on HSE06's orbitals, plus the change when coupled cluster with singles, doubles and perturbative triples replaces it for 64 electrons on and around 1 Ti and 7 O, in the same cell and at the same k-point. It keeps about 8 to 11 virtual natural orbitals for each occupied one, with an MP2 correction for more. The rest of the crystal stays in RPA+.", "known_error": "It missed 18 measured barriers of vacancies in simple salts and oxides by 0.09 eV on average (at worst 0.34 too low). A larger region or more virtual orbitals moved it by up to 0.03 eV in five simple closed-shell hops.", "barrier_eV": 2.07, "each_run_with_its_scf_and_rpa": ["72.0 minutes on 32 vCPUs, with 37 GiB", "80.4 minutes on 32 vCPUs, with 37 GiB"]}], "warnings_in_those_runs": {"correlation_precision": "With these settings, the correlated method runs partly below double precision."}, "structures": {"about": "r²SCAN's places in the smaller cell, in Å, of the atoms near the change, at the minimum and then at the saddle, where like atoms are paired by nearness. A star marks CCSD(T)'s region.", "unit_cell_ang": [[0.0, -3.778, 0.0], [-3.778, 0.0, 0.0], [1.889, -1.889, -4.792]], "supercell_ang": [[-7.556, -7.556, 0.0], [7.556, -7.556, 0.0], [0.0, 7.556, 9.583]], "atoms": ["Ti* 0.00 0.00 0.00 → -1.33 0.61 1.36", "O* 0.16 0.00 1.81 → 0.10 -0.05 2.03", "O* -1.80 0.00 -0.08 → -1.87 -0.24 -0.11", "O* -1.80 1.96 2.72 → -1.73 1.99 2.61", "O* 0.12 -1.89 -0.53 → 0.23 -2.00 -0.59", "O* 0.12 1.89 -0.53 → -0.22 1.88 -0.36", "O* 2.03 0.00 0.24 → 2.09 0.05 0.32", "O* 0.17 0.00 -2.16 → 0.10 -0.02 -2.37", "O -3.76 0.00 1.81 → -3.58 0.16 1.73", "O -1.80 -1.96 2.72 → -1.83 -1.91 2.70", "Ti -3.59 0.00 0.00 → -3.70 -0.08 -0.20", "Ti 1.93 0.00 2.22 → 2.02 0.00 2.15", "Ti 0.10 -1.84 -2.51 → 0.13 -1.85 -2.40", "Ti 0.10 1.85 -2.51 → 0.02 1.74 -2.30", "O -1.80 0.00 4.61 → -1.84 0.05 4.46", "O -3.72 1.89 -0.53 → -3.62 1.87 -0.55"]}, "run_times": ["r²SCAN relaxation of the crystal, in the DFT code (6 atoms): 12 s on 16 vCPUs (AMD EPYC).", "r²SCAN relaxation, in the DFT code, 4 runs (95 to 215 atoms): 21 to 94 s each on 16 vCPUs (AMD EPYC).", "r²SCAN elastic band, in the DFT code, 2 runs (95 to 215 atoms): 92 to 294 s each on 32 vCPUs (AMD EPYC).", "r²SCAN single point, in the DFT code, 4 runs (95 to 215 atoms): 23 to 154 s each on 16 vCPUs (AMD EPYC).", "HSE06 single point, in the DFT code, 2 runs (95 atoms): 203 to 204 s each on 16 vCPUs (Intel Xeon).", "RPA+ single point on r²SCAN's orbitals, in the DFT code, 2 runs (95 atoms): 1,409 to 1,605 s each on 32 vCPUs (AMD EPYC).", "RPA+ single point on HSE06's orbitals, in the DFT code, 2 runs (95 atoms): 1,828 to 2,119 s each on 32 vCPUs (AMD EPYC).", "CCSD(T) within RPA+ single point on HSE06's orbitals, in the DFT code, 2 runs (95 atoms): 4,325 to 4,825 s each on 32 vCPUs (AMD EPYC)."]}